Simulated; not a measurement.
{"material": "Fm-3m LaTe(100) on Pm-3m Rb₃AuO(110)", "family": "metals on semiconductors and insulators", "design": {"substrate": "Rb3AuO", "film": "LaTe", "fit": 1}, "method": "One abrupt interface between two stoichiometric slabs in vacuum, at 0 K, with the film strained to the substrate. Each crystal was relaxed beforehand in r²SCAN+rVV10 in VASP. The learned potential PET-MAD ranked its faces and endings, and with D3 chose the arrangement, and but for a ferromagnet set the film's thinning and inner displacements and each slab's far face, which DFT holds as they are. r²SCAN+rVV10 in our DFT code (PAW, 480 eV, dipole correction) relaxed up to 6 Å on each side of the interface, and the same atoms of each slab alone, for up to three pairs of endings. The values are those of the pair with the highest work of separation less what its two cuts cost in the potential. Band edges are those of the unstrained bulk crystals in HSE06, plus any spin–orbit shift from r²SCAN in VASP, lined up by the atoms' potentials in each slab's middle, and followed to the interface along any field there.", "check_against_measurements": {"summary": "The barriers were compared with published measurements on 249 pairs, whatever face was measured and with a pair's two barriers related by its measured gap, and were 0.45 eV off for electrons and 0.53 for holes (root mean square), with the largest misses on wide gaps. Their differences between two substrates under one metal beat predicting none, though for electrons only narrowly without the gaps of over 5 eV, but those between two metals on one substrate didn't: they were 0.44 eV off against 0.38, though 70% of those measured at 0.2 eV or more had the right sign. The works were compared with those of 62 pairs, mostly from liquid drops on ceramics or glass and then raised by 28% (the median by which the solid metals' calculated surface energies exceed their liquids' measured surface tensions), and were 0.76 J/m² too high on average, most of all on nitrides, SiC and diamond, and their differences were worse than predicting none (1.04 against 0.54 J/m²). The dipole is unchecked. Where two metals' barriers were calculated to differ by 0.65 eV or more, the measured difference was typically a third of that, so a ranking of metals is the calculation's, and may not hold in real contacts. The 25 electron barriers that were calculated at 0.6 eV or less, with 1.5 eV or more for holes, were 0.5 eV too low on average. About a fifth of the library was added after this comparison: most of its magnets, ordered alloys and semimetals, every crystal of over 24 atoms, and those with Pr, Nd or a noble gas. Eleven electron barriers with those metals, seven of them Cr's, were then 0.77 eV off, or 0.43 without Cr on BN, which was 2.2 eV too low. Three more were stopped unfinished.", "properties": {"electron barrier": {"bar": "missed, with an error in a change of substrate of 0.63 eV, against a bar of 0.40 and 1.31 for predicting no change", "least_change_taken_as_resolved": "0.65 eV"}, "hole barrier": {"bar": "missed, with an error in a change of substrate of 0.80 eV, against a bar of 0.40 and 1.71 for predicting no change", "least_change_taken_as_resolved": "0.8 eV"}}, "failed": {"a barrier's change between two metals on one substrate": "an error of 0.44 eV, against a bar of 0.40 and 0.38 for predicting no change", "work of separation": "an error in a change of 1.04 J/m², against a bar of 0.45 and 0.54 for predicting no change"}}, "known_limit": "An outer plane is only partly filled on Rb₃AuO(110) (which keeps Rb of a plane of Rb₂). Such a face's bare levels may be far from a real surface's, and so may the line-up where the crystals hardly bond. Against measurements of liquid metals on crystals with a gap, this method's works of separation did worse than predicting no change. They are those of ideal, clean faces, and can be many times the measured ones, above all on diamond, SiC and nitrides.", "warnings": ["Nothing tests whether the two crystals would react, or whether this interface could be grown. Other faces, endings or oxygen contents can give very different values."], "caution": "Some of these results are doubtful; see the notes after them.", "substrate": {"formula": "Rb3AuO", "space_group": "Pm-3m", "lattice_lengths_A": [5.462, 5.462, 5.462], "face": "(110)", "cells_in_the_ending": 1, "outer_planes_before_relaxing": "Rb, RbAuO at 1.9 Å", "hse06_gap_eV": 0.97, "spin_orbit_coupling_included": true, "bare_ionisation_energy_eV": 1.97, "bare_electron_affinity_eV": 0.99}, "film": {"formula": "LaTe", "space_group": "Fm-3m", "lattice_lengths_A": [6.466, 6.466, 6.466], "face": "(100)", "cells_in_the_ending": 1, "outer_planes_before_relaxing": "LaTe, LaTe at 3.2 Å", "bare_work_function_eV": 2.81}, "fit": "6 cells of LaTe(100) on 3 of Rb₃AuO(110), with [011] along [1-11], in 126.6 Å² and 138 atoms; the film is strained by +3.5% and −2.5% in the plane and +0.1% along its normal", "values": {"electron_barrier_eV": -0.11, "hole_barrier_eV": 1.08, "work_of_separation_J_per_m2": 0.91, "shortest_distance_across_A": 2.0, "interface_dipole_eV": 1.92}, "standard_errors": {"electron_barrier_eV": 0.2, "hole_barrier_eV": 0.2}, "definitions": {"electron_barrier_eV": "The substrate's conduction edge less the Fermi level.", "hole_barrier_eV": "The Fermi level less the substrate's valence edge.", "work_of_separation_J_per_m2": "The energy to part the interface into two relaxed slabs, with the film still strained.", "shortest_distance_across_A": "The shortest distance between an atom of the substrate and one of the film.", "interface_dipole_eV": "How far joining raises the film's levels against the substrate's, from where a common vacuum level puts them.", "standard_errors": "Rough allowances for tied endings, a field in a slab or charge in r²SCAN's bands. They aren't statistical, and leave out the method's own error."}, "search": ["the learned potential PET-MAD, with D3's dispersion, relaxed 32 placings, and has a work of separation of 0.97 J/m² for this one", "Rb₃AuO ends, before relaxing and in one cell of its face, in Rb, RbAuO at 1.9 Å", "LaTe ends, before relaxing and in one cell of its face, in LaTe, LaTe at 3.2 Å"], "other_endings": [], "bonding": "shortest distance across 2.00 Å (La–O, the film's atom first); contacts within 1.17 times their covalent radii and 0.7 Å of both atoms' shortest: La–O 1.6 per nm² at 2.00 Å, La–Au 0.8 per nm² at 3.04 Å, Te–Rb 4.7 per nm² at 3.42–4.11 Å, La–Rb 1.6 per nm² at 3.89–4.41 Å", "structure": {"cell_A": [[5.462, 7.725, 0.0], [-10.925, 7.725, 0.0], [0.0, 0.0, 50.4]], "symbols": "Rb Rb Au O Rb Rb Rb Au O Rb Rb Rb Au O Rb Rb Rb Au O Rb Rb Rb Au O Rb Rb Rb Au O Rb Rb Rb Au O Rb Rb Rb Au O Rb Rb Rb Au O Rb Rb Rb Au O Rb Rb Rb Au O Rb Rb Rb Au O Rb Rb Rb Au O Rb Rb Rb Au O Rb Rb Rb Au O Rb Rb Rb Au O Rb Rb Rb Au O Rb Rb Rb Au O Rb La Te La Te La Te La Te La Te La Te La Te La Te La Te La Te La Te La Te La Te La Te La Te La Te La Te La Te La Te La Te La Te La Te La Te La Te", "substrate_atoms": 90, "positions_from_the_learned_potential_A": [[-2.73, 9.88, 7.59], [-5.46, 7.26, 9.0], [-5.46, 11.28, 9.35], [-2.74, 7.84, 9.05], [-2.73, 13.29, 10.77], [-2.73, 9.39, 11.27], [-5.46, 11.59, 12.93], [-5.46, 7.72, 12.93], [-2.73, 11.59, 12.93], [-2.73, 9.66, 14.86], [-8.19, 5.79, 14.86], [-5.46, 7.72, 16.79], [-5.46, 11.59, 16.79], [-2.73, 7.72, 16.79], [-8.19, 5.79, 18.72], [-2.73, 9.66, 18.72], [-5.46, 11.59, 20.65], [-5.46, 7.72, 20.65], [-2.73, 11.59, 20.65], [-2.73, 9.66, 22.58], [-8.19, 5.79, 22.58], [-5.46, 7.72, 24.52], [-5.46, 11.59, 24.52], [-2.73, 7.72, 24.52], [-2.81, 13.41, 26.12], [-2.7, 9.44, 26.45], [-4.93, 12.2, 29.53], [-4.41, 8.92, 29.89], [-2.13, 13.0, 30.45], [-7.56, 7.81, 29.56], [-8.19, 9.88, 7.59], [-5.46, 14.99, 9.0], [-0.0, 3.55, 9.35], [-8.2, 7.84, 9.05], [2.73, 5.57, 10.77], [-8.19, 9.39, 11.27], [-0.0, 3.86, 12.93], [0.0, 0.0, 12.93], [2.73, 3.86, 12.93], [-8.19, 9.66, 14.86], [2.73, 5.79, 14.86], [0.0, 0.0, 16.79], [-0.0, 3.86, 16.79], [-8.19, 7.72, 16.79], [2.73, 5.79, 18.72], [-8.19, 9.66, 18.72], [-0.0, 3.86, 20.65], [0.0, 0.0, 20.65], [2.73, 3.86, 20.65], [-8.19, 9.66, 22.58], [2.73, 5.79, 22.58], [0.0, 0.0, 24.52], [-0.0, 3.86, 24.52], [-8.19, 7.72, 24.52], [2.74, 5.8, 26.16], [-8.29, 9.72, 26.16], [-0.25, 3.36, 29.09], [-10.72, 7.7, 28.04], [2.83, 4.28, 30.36], [2.74, 6.9, 29.61], [-2.73, 2.15, 7.59], [0.0, 7.26, 9.0], [-0.0, 11.28, 9.35], [2.73, 7.84, 9.05], [-2.73, 5.57, 10.77], [2.74, 9.39, 11.27], [-5.46, 3.86, 12.93], [-0.0, 7.72, 12.93], [-2.73, 3.86, 12.93], [-2.73, 1.93, 14.86], [-2.73, 5.79, 14.86], [-0.0, 7.72, 16.79], [-5.46, 3.86, 16.79], [2.73, 7.72, 16.79], [-2.73, 5.79, 18.72], [-2.73, 1.93, 18.72], [-5.46, 3.86, 20.65], [-0.0, 7.72, 20.65], [-2.73, 3.86, 20.65], [-2.73, 1.93, 22.58], [-2.73, 5.79, 22.58], [-0.0, 7.72, 24.52], [-5.46, 3.86, 24.52], [2.73, 7.72, 24.52], [-2.63, 5.5, 26.21], [-2.83, 2.01, 26.48], [0.17, 11.27, 29.27], [-0.01, 7.69, 27.94], [-2.77, 4.01, 28.51], [-2.37, 6.21, 29.81], [-4.18, 5.9, 42.42], [-7.36, 5.25, 42.81], [-7.36, 5.26, 39.48], [-4.17, 5.9, 39.34], [-4.09, 5.94, 36.16], [-7.33, 5.23, 36.11], [-1.92, 12.9, 32.46], [-4.14, 5.84, 32.85], [-0.54, 3.32, 42.42], [-3.72, 2.68, 42.81], [-3.72, 2.68, 39.48], [-0.53, 3.33, 39.34], [-0.59, 3.27, 36.13], [-3.77, 2.72, 36.33], [-3.64, 2.66, 33.27], [-0.54, 3.38, 32.75], [-7.82, 8.47, 42.42], [-0.08, 0.1, 42.81], [-0.07, 0.11, 39.48], [-7.81, 8.48, 39.34], [-7.83, 8.46, 36.21], [-0.05, 0.1, 36.33], [-0.12, 0.2, 33.28], [-7.8, 8.48, 32.94], [-1.45, 9.76, 42.42], [-4.63, 9.11, 42.81], [-4.63, 9.12, 39.48], [-1.44, 9.76, 39.34], [-1.45, 9.68, 36.12], [-4.64, 9.14, 36.18], [-4.5, 9.06, 32.97], [-1.33, 9.68, 32.72], [2.19, 7.18, 42.42], [-0.99, 6.54, 42.81], [-0.99, 6.54, 39.48], [2.2, 7.19, 39.34], [2.24, 7.27, 36.19], [-0.92, 6.5, 36.37], [-0.97, 6.55, 33.35], [2.2, 7.22, 32.93], [-5.09, 12.33, 42.42], [2.65, 3.96, 42.81], [2.66, 3.97, 39.48], [-5.08, 12.34, 39.34], [-5.07, 12.36, 36.23], [2.65, 3.97, 36.12], [2.67, 4.0, 32.34], [-5.1, 12.37, 32.98]], "relaxed_positions_A": [[-2.73, 9.88, 7.59], [-5.46, 7.26, 9.0], [-5.46, 11.28, 9.35], [-2.74, 7.84, 9.05], [-2.73, 13.29, 10.77], [-2.73, 9.39, 11.27], [-5.46, 11.59, 12.93], [-5.46, 7.72, 12.93], [-2.73, 11.59, 12.93], [-2.73, 9.66, 14.86], [-8.19, 5.79, 14.86], [-5.46, 7.72, 16.79], [-5.46, 11.59, 16.79], [-2.73, 7.72, 16.79], [-8.19, 5.79, 18.72], [-2.73, 9.66, 18.72], [-5.46, 11.59, 20.65], [-5.46, 7.72, 20.65], [-2.73, 11.59, 20.65], [-2.73, 9.66, 22.58], [-8.19, 5.79, 22.58], [-5.46, 7.72, 24.52], [-5.46, 11.59, 24.52], [-2.73, 7.72, 24.52], [-2.83, 13.42, 26.16], [-2.72, 9.45, 26.46], [-4.9, 12.23, 29.54], [-4.35, 8.99, 30.0], [-2.09, 13.02, 30.45], [-7.5, 7.88, 29.55], [-8.19, 9.88, 7.59], [-5.46, 14.99, 9.0], [-0.0, 3.55, 9.35], [-8.2, 7.84, 9.05], [2.73, 5.57, 10.77], [-8.19, 9.39, 11.27], [0.0, 3.86, 12.93], [0.0, 0.0, 12.93], [2.73, 3.86, 12.93], [-8.19, 9.66, 14.86], [2.73, 5.79, 14.86], [0.0, 0.0, 16.79], [0.0, 3.86, 16.79], [-8.19, 7.72, 16.79], [2.73, 5.79, 18.72], [-8.19, 9.66, 18.72], [0.0, 3.86, 20.65], [0.0, 0.0, 20.65], [2.73, 3.86, 20.65], [-8.19, 9.66, 22.58], [2.73, 5.79, 22.58], [0.0, 0.0, 24.52], [0.0, 3.86, 24.52], [-8.19, 7.72, 24.52], [2.74, 5.8, 26.19], [-8.27, 9.73, 26.18], [-0.27, 3.36, 29.12], [-10.72, 7.68, 27.99], [2.8, 4.25, 30.36], [2.73, 6.89, 29.62], [-2.73, 2.15, 7.59], [0.0, 7.26, 9.0], [-0.0, 11.28, 9.35], [2.73, 7.84, 9.05], [-2.73, 5.57, 10.77], [2.74, 9.39, 11.27], [-5.46, 3.86, 12.93], [0.0, 7.72, 12.93], [-2.73, 3.86, 12.93], [-2.73, 1.93, 14.86], [-2.73, 5.79, 14.86], [0.0, 7.72, 16.79], [-5.46, 3.86, 16.79], [2.73, 7.72, 16.79], [-2.73, 5.79, 18.72], [-2.73, 1.93, 18.72], [-5.46, 3.86, 20.65], [0.0, 7.72, 20.65], [-2.73, 3.86, 20.65], [-2.73, 1.93, 22.58], [-2.73, 5.79, 22.58], [0.0, 7.72, 24.52], [-5.46, 3.86, 24.52], [2.73, 7.72, 24.52], [-2.62, 5.51, 26.21], [-2.85, 1.99, 26.51], [0.14, 11.23, 29.28], [-0.01, 7.65, 27.91], [-2.79, 3.97, 28.47], [-2.47, 6.2, 29.77], [-4.16, 5.88, 42.47], [-7.35, 5.24, 42.87], [-7.34, 5.24, 39.54], [-4.15, 5.89, 39.4], [-4.11, 5.88, 36.19], [-7.33, 5.25, 36.15], [-1.89, 12.92, 32.44], [-4.13, 5.88, 32.9], [-0.52, 3.31, 42.47], [-3.7, 2.66, 42.87], [-3.7, 2.67, 39.54], [-0.51, 3.31, 39.4], [-0.54, 3.34, 36.15], [-3.7, 2.68, 36.37], [-3.65, 2.7, 33.28], [-0.54, 3.36, 32.8], [-7.8, 8.46, 42.47], [-0.06, 0.09, 42.87], [-0.06, 0.09, 39.54], [-7.79, 8.46, 39.4], [-7.79, 8.47, 36.25], [-0.06, 0.11, 36.34], [-0.1, 0.18, 33.26], [-7.8, 8.48, 32.98], [-1.43, 9.74, 42.47], [-4.61, 9.1, 42.87], [-4.61, 9.11, 39.54], [-1.42, 9.75, 39.4], [-1.39, 9.74, 36.16], [-4.6, 9.11, 36.25], [-4.53, 9.09, 33.03], [-1.33, 9.69, 32.79], [2.21, 7.17, 42.47], [-0.97, 6.53, 42.87], [-0.97, 6.53, 39.54], [2.22, 7.18, 39.4], [2.21, 7.2, 36.22], [-0.96, 6.54, 36.39], [-0.94, 6.53, 33.33], [2.22, 7.22, 32.98], [-5.07, 12.32, 42.47], [2.67, 3.95, 42.87], [2.67, 3.96, 39.54], [-5.06, 12.33, 39.4], [-5.06, 12.34, 36.27], [2.67, 3.96, 36.15], [2.68, 3.99, 32.34], [-5.08, 12.37, 33.03]], "largest_force_eV_per_A": 0.023}, "notes_on_the_results": {"warnings": ["The Fermi level has reached r²SCAN's own conduction band, whose carriers hold it back, so the barriers are less sure. The edges are read just behind the relaxed atoms.", "A negative barrier's size isn't reliable, since the edges were corrected after the charge had settled, and the k-mesh misses the band's extremum. It means that there is little or no barrier, and that the other is about the gap.", "The interface has rearranged, moving an atom of O in Rb₃AuO by 2.6 Å. The work includes that, and another search could end elsewhere."]}, "run_times": ["structure search with the learned potential PET-MAD and D3 (138 atoms): 211 s on 16 vCPUs (AMD EPYC).", "r²SCAN+rVV10 potentials and edges of a bulk crystal in our DFT code (5 atoms): 10 s on 16 vCPUs (Intel Xeon).", "HSE06 band edges of a bulk crystal in our DFT code (5 atoms): 9 s on 16 vCPUs (AMD EPYC).", "r²SCAN+rVV10 relaxation of a slab in our DFT code, 3 runs (48 to 138 atoms): 37 to 988 s each on 16 vCPUs (AMD EPYC, Intel Xeon).", "r²SCAN+rVV10 single point of a slab in our DFT code (138 atoms): 532 s on 60 vCPUs (AMD EPYC).", "r²SCAN+rVV10 single point of a slab in our DFT code, 2 runs (48 to 90 atoms): 74 to 249 s each on 16 vCPUs (AMD EPYC, Intel Xeon)."]}